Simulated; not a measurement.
{"material": "P6₃/mmc Pr(0001) on I4₁/a CaZnF₄(112)", "family": "metals on semiconductors and insulators", "design": {"substrate": "CaZnF4", "film": "Pr", "fit": 1}, "method": "One abrupt interface between two stoichiometric slabs in vacuum, at 0 K, with the film strained to the substrate. Indices are on the axes of each space group's standard setting. Each crystal was relaxed beforehand in r²SCAN+rVV10 in VASP. The learned potential PET-MAD ranked its faces and endings, and with D3 chose the arrangement, and but for magnetic metals and some other magnets set the film's thinning and inner displacements and each slab's far face, which DFT holds as they are. r²SCAN+rVV10 in our DFT code (PAW, 480 eV, dipole correction) relaxed up to 6 Å on each side of the interface, and the same atoms of each slab alone, for up to three pairs of endings. The values are those of the pair with the highest work of separation less the cost of its two cuts, which is the potential's less what the bare slabs gain in DFT. Band edges are those of the unstrained bulk crystals in HSE06, plus any spin–orbit shift from r²SCAN in VASP, lined up by the atoms' potentials in each slab's middle, and followed to the interface along any field there.", "check_against_measurements": {"summary": "The barriers were compared with published measurements on 249 pairs, whatever face was measured and with a pair's two barriers related by its measured gap, and were 0.45 eV off for electrons and 0.53 for holes (root mean square), with the largest misses on wide gaps. Their differences between two substrates under one metal beat predicting none, though for electrons only narrowly without the gaps of over 5 eV, but those between two metals on one substrate didn't: they were 0.44 eV off against 0.38, though 70% of those measured at 0.2 eV or more had the right sign. The works were compared with those of 62 pairs, mostly from liquid drops on ceramics or glass and then raised by 28% (the median by which the solid metals' calculated surface energies exceed their liquids' measured surface tensions), and were 0.76 J/m² too high on average, most of all on nitrides, SiC and diamond, and their differences were worse than predicting none (1.04 against 0.54 J/m²). The dipole is unchecked. Where two metals' barriers were calculated to differ by 0.65 eV or more, the measured difference was typically a third of that, so a ranking of metals is the calculation's, and may not hold in real contacts. The 25 electron barriers that were calculated at 0.6 eV or less, with 1.5 eV or more for holes, were 0.5 eV too low on average. About a fifth of the library was added after this comparison: most of its magnets, ordered alloys and semimetals, every crystal of over 24 atoms, and those with Pr, Nd or a noble gas. Eleven electron barriers with those metals, seven of them Cr's, were then 0.77 eV off, or 0.43 without Cr on BN, which was 2.2 eV too low. Three more were stopped unfinished.", "properties": {"electron barrier": {"bar": "missed, with an error in a change of substrate of 0.63 eV, against a bar of 0.40 and 1.31 for predicting no change", "least_change_taken_as_resolved": "0.65 eV"}, "hole barrier": {"bar": "missed, with an error in a change of substrate of 0.80 eV, against a bar of 0.40 and 1.71 for predicting no change", "least_change_taken_as_resolved": "0.8 eV"}}, "failed": {"a barrier's change between two metals on one substrate": "an error of 0.44 eV, against a bar of 0.40 and 0.38 for predicting no change", "work of separation": "an error in a change of 1.04 J/m², against a bar of 0.45 and 0.54 for predicting no change"}}, "known_limit": "Against measurements of liquid metals on crystals with a gap, this method's works of separation did worse than predicting no change. They are those of ideal, clean faces, and can be many times the measured ones, above all on diamond, SiC and nitrides. Our DFT code often warns that a k-mesh, which is shifted off Γ, lacks the crystal's symmetry. For 107 bulk crystals with that warning, the HSE06 gaps were within 0.1 eV of VASP's. Its effect on the slabs is untested.", "warnings": ["The 4f electrons of Pr are held in the core, as for a trivalent atom, by pslibrary's PAW files with an added f projector that was set by agreement with VASP.", "Nothing tests how far the two crystals would react in time, or whether this interface could be grown. Other faces, endings or oxygen contents can give very different values."], "caution": "Some of these results are doubtful; see the notes after them.", "substrate": {"formula": "CaZnF4", "space_group": "I4_1/a", "lattice_lengths_A": [5.239, 5.239, 10.921], "face": "(112)", "cells_in_the_ending": 1, "outer_planes_before_relaxing": "F, F₂ at 0.4 Å, F at 0.8 Å, Ca₂Zn₂ at 1.2 Å", "on_the_relaxed_bare_face": "each element's outermost atom lies at a depth of 0.0 Å for F, 1.1 Å for Ca and 1.2 Å for Zn", "hse06_gap_eV": 7.82, "r2scan_rvv10_gap_without_spin_orbit_coupling_eV": 6.02, "spin_orbit_coupling_included": true, "bare_ionisation_energy_eV": 10.43, "bare_electron_affinity_eV": 2.61}, "film": {"formula": "Pr", "space_group": "P6_3/mmc", "lattice_lengths_A": [3.727, 3.727, 11.948], "face": "(0001)", "cells_in_the_ending": 1, "outer_planes_before_relaxing": "Pr, Pr at 3.0 Å", "note": "The lattice lengths are the unstrained crystal's, and the bare levels the strained film's.", "bare_work_function_eV": 3.35}, "fit": "4 cells of Pr(0001) on 1 of CaZnF₄(112), with [1-100] along [11-1], in 48.9 Å² and 88 atoms; the film is strained by +2.2% and −0.6% in the plane and −1.1% along its normal", "values": {"electron_barrier_eV": 0.43, "hole_barrier_eV": 7.39, "work_of_separation_J_per_m2": 1.71, "shortest_distance_across_A": 2.48, "interface_dipole_eV": 0.31}, "standard_errors": {"electron_barrier_eV": 0.2, "hole_barrier_eV": 0.2, "interface_dipole_eV": 0.2}, "definitions": {"electron_barrier_eV": "The substrate's conduction edge less the Fermi level.", "hole_barrier_eV": "The Fermi level less the substrate's valence edge.", "work_of_separation_J_per_m2": "The energy to part the interface into two relaxed slabs, with the film still strained.", "shortest_distance_across_A": "The shortest distance between an atom of the substrate and one of the film.", "interface_dipole_eV": "How far joining raises the film's levels against the substrate's, from where a common vacuum level puts them.", "standard_errors": "Rough allowances for tied endings, a field in a slab, charge in r²SCAN's bands or a semimetal's gap on the k-mesh. They aren't statistical, and leave out the method's own error."}, "search": ["the learned potential PET-MAD, with D3's dispersion, relaxed 32 placings, and has a work of separation of 1.77 J/m² for this one", "CaZnF₄ ends, before relaxing and in one cell of its face, in F, F₂ at 0.4 Å, F at 0.8 Å, Ca₂Zn₂ at 1.2 Å", "Pr ends, before relaxing and in one cell of its face, in Pr, Pr at 3.0 Å", "the potential has no spin, and was given La in place of Pr"], "other_endings": [], "bonding": "shortest distance across 2.48 Å (Pr–F, the film's atom first); contacts within 1.17 times their covalent radii and 0.7 Å of both atoms' shortest: Pr–F 16.4 per nm² at 2.48–2.84 Å, Pr–Zn 4.1 per nm² at 3.13–3.16 Å", "structure": {"cell_A": [[6.599, 0.0, 0.0], [0.0, 7.41, 0.0], [0.0, 0.0, 43.2]], "symbols": "F F F F Ca Ca Zn Zn F F F F F F F F Ca Ca Zn Zn F F F F F F F F Ca Ca Zn Zn F F F F F F F F Ca Ca Zn Zn F F F F F F F F Ca Ca Zn Zn F F F F F F F F Ca Ca Zn Zn F F F F Pr Pr Pr Pr Pr Pr Pr Pr Pr Pr Pr Pr Pr Pr Pr Pr", "substrate_atoms": 72, "positions_from_the_learned_potential_A": [[4.36, 2.46, 7.44], [0.54, 7.21, 8.21], [4.39, 5.48, 7.9], [0.6, 4.02, 8.2], [6.09, 1.92, 8.62], [3.01, 3.8, 8.56], [6.12, 5.58, 8.63], [2.54, 0.09, 9.11], [1.88, 1.85, 8.92], [4.43, 0.43, 9.46], [2.3, 5.7, 9.61], [4.92, 3.53, 9.86], [6.23, 5.89, 10.57], [2.41, 3.48, 11.05], [6.48, 1.53, 10.88], [2.49, 0.29, 11.32], [1.56, 5.53, 11.77], [4.9, 0.02, 11.7], [1.51, 1.95, 11.76], [4.79, 3.73, 11.76], [3.91, 5.4, 12.13], [0.01, 3.92, 12.5], [4.28, 2.05, 12.57], [0.27, 7.13, 12.91], [1.67, 2.13, 13.66], [4.33, 7.19, 14.03], [1.92, 5.28, 14.03], [4.64, 3.93, 14.49], [3.66, 1.85, 14.82], [0.36, 3.7, 14.82], [3.66, 5.56, 14.82], [0.36, -0.0, 14.82], [5.97, 1.63, 15.15], [2.1, 0.28, 15.61], [6.29, 5.78, 15.61], [2.35, 3.43, 15.98], [3.75, 5.84, 16.73], [6.41, 3.48, 17.1], [4.0, 1.57, 17.1], [0.12, 0.22, 17.56], [5.74, 5.56, 17.89], [2.44, -0.0, 17.89], [5.74, 1.85, 17.89], [2.44, 3.7, 17.89], [1.46, 5.33, 18.22], [4.18, 3.98, 18.67], [1.77, 2.08, 18.68], [4.43, 7.13, 19.04], [5.83, 2.13, 19.79], [2.01, 7.21, 20.25], [6.05, 5.28, 20.19], [2.27, 3.93, 20.79], [1.25, 1.83, 20.98], [4.57, 3.7, 20.94], [1.25, 5.52, 20.69], [4.43, 0.09, 20.87], [3.55, 1.71, 21.39], [6.11, 0.4, 21.78], [3.95, 5.9, 21.89], [6.5, 3.23, 22.2], [1.07, 5.76, 22.66], [4.3, 3.65, 23.51], [1.64, 1.21, 23.32], [4.68, 6.4, 24.84], [2.94, 5.41, 23.82], [6.52, 7.26, 23.86], [2.87, 1.88, 24.86], [6.19, 3.3, 24.08], [5.81, 4.2, 25.86], [1.46, 3.83, 24.61], [6.2, 1.63, 25.25], [1.47, 6.41, 25.35], [2.89, 3.68, 35.76], [5.09, 3.69, 33.0], [3.35, 6.94, 30.01], [4.74, 6.0, 27.34], [2.89, 7.38, 35.76], [5.09, 7.39, 33.0], [3.39, 3.26, 30.01], [4.74, 2.31, 27.35], [6.19, 5.53, 35.76], [1.79, 5.54, 33.0], [0.04, 1.48, 29.92], [1.38, 0.51, 27.37], [6.19, 1.83, 35.76], [1.79, 1.83, 33.0], [0.13, 5.17, 29.89], [1.4, 4.27, 27.15]], "relaxed_positions_A": [[4.36, 2.46, 7.44], [0.54, 7.21, 8.21], [4.39, 5.48, 7.9], [0.6, 4.02, 8.2], [6.09, 1.92, 8.62], [3.01, 3.8, 8.56], [6.12, 5.58, 8.63], [2.54, 0.09, 9.11], [1.88, 1.85, 8.92], [4.43, 0.43, 9.46], [2.3, 5.7, 9.61], [4.92, 3.53, 9.86], [6.23, 5.89, 10.57], [2.41, 3.48, 11.05], [6.48, 1.53, 10.88], [2.49, 0.29, 11.32], [1.56, 5.53, 11.77], [4.9, 0.02, 11.7], [1.51, 1.95, 11.76], [4.79, 3.73, 11.76], [3.91, 5.4, 12.13], [0.01, 3.92, 12.5], [4.28, 2.05, 12.57], [0.27, 7.13, 12.91], [1.67, 2.13, 13.66], [4.33, 7.19, 14.03], [1.92, 5.28, 14.03], [4.64, 3.93, 14.49], [3.66, 1.85, 14.82], [0.36, 3.7, 14.82], [3.66, 5.56, 14.82], [0.36, 0.0, 14.82], [5.97, 1.63, 15.15], [2.1, 0.28, 15.61], [6.29, 5.78, 15.61], [2.35, 3.43, 15.98], [3.75, 5.84, 16.73], [6.41, 3.48, 17.1], [4.0, 1.57, 17.1], [0.12, 0.22, 17.56], [5.74, 5.56, 17.89], [2.44, 0.0, 17.89], [5.74, 1.85, 17.89], [2.44, 3.7, 17.89], [1.46, 5.33, 18.22], [4.18, 3.98, 18.67], [1.77, 2.08, 18.68], [4.43, 7.13, 19.04], [5.83, 2.13, 19.79], [1.89, 7.19, 20.15], [6.05, 5.27, 20.15], [2.24, 3.92, 20.65], [1.24, 1.83, 21.02], [4.56, 3.72, 21.0], [1.23, 5.53, 20.83], [4.42, 0.06, 20.91], [3.54, 1.71, 21.23], [6.11, 0.34, 21.76], [3.79, 5.89, 21.83], [6.53, 3.28, 22.14], [1.07, 5.74, 22.73], [4.36, 3.77, 23.37], [1.7, 1.17, 23.21], [4.8, 6.33, 24.79], [2.95, 5.43, 23.95], [6.57, 7.32, 23.9], [2.78, 1.9, 24.94], [6.21, 3.46, 24.06], [5.97, 4.19, 25.92], [1.52, 3.75, 24.51], [6.03, 1.74, 25.0], [1.35, 6.33, 25.4], [3.72, 4.16, 36.09], [5.93, 4.16, 33.33], [3.78, 7.81, 30.31], [4.88, 5.96, 27.28], [3.72, 7.86, 36.09], [5.93, 7.87, 33.33], [3.78, 4.1, 30.22], [4.83, 2.28, 27.27], [7.02, 6.01, 36.09], [2.63, 6.02, 33.33], [0.49, 2.3, 30.19], [1.59, 0.37, 27.43], [7.02, 2.3, 36.09], [2.63, 2.31, 33.33], [0.5, 5.95, 30.21], [1.53, 4.16, 27.23]], "largest_force_eV_per_A": 0.063}, "notes_on_the_results": {"warnings": ["The Fermi level has reached r²SCAN's own conduction band, whose carriers hold it back, so the barriers are less sure. The edges are read just behind the relaxed atoms.", "The joined cell has rearranged, moving an atom of F in CaZnF₄ by 2.0 Å and an atom of Pr in Pr by 2.1 Å, and another search could end elsewhere.", "The crystals have begun to react or mix, and the values include that. These atoms have lost at least half of their shortest bonds to their own crystal, and are bonded to the other: 1 F of CaZnF₄ (from Zn to Pr).", "Alone, the slab of Pr has rearranged, moving an atom of Pr by 2.0 Å, much as in the joined cell. Its bare levels are that slab's, and the work is measured against it."]}, "run_times": ["structure search with the learned potential PET-MAD and D3 (88 atoms): 356 s on 16 vCPUs (AMD EPYC).", "r²SCAN+rVV10 potentials and edges of a bulk crystal in our DFT code (12 atoms): 9 s on 16 vCPUs (AMD EPYC).", "HSE06 band edges of a bulk crystal in our DFT code (12 atoms): 11 s on 16 vCPUs (AMD EPYC).", "r²SCAN+rVV10 relaxation of a slab in our DFT code, 2 runs (72 to 88 atoms): 70 to 809 s each on 16 vCPUs (AMD EPYC).", "r²SCAN+rVV10 single point of a slab in our DFT code, 2 runs (72 to 88 atoms): 52 to 260 s each on 16 vCPUs (AMD EPYC).", "r²SCAN+rVV10 relaxation of a slab in our DFT code (16 atoms): 372 s on 16 vCPUs (Intel Xeon).", "r²SCAN+rVV10 single point of a slab in our DFT code (16 atoms): 26 s on 16 vCPUs (AMD EPYC)."]}